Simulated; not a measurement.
{"property": "segregation of a dopant, solute or vacancy to a planar fault", "host": "Nb", "host_structure": "bcc", "fault": "top of the slip by 1/2[1 -1 1] on (1 1 0)", "guest": "Re on a site of Nb", "series": ["Guests on sites of Nb at the top of the slip by 1/2[1 -1 1] on (1 1 0) in bcc Nb"], "definition": "A segregation energy is that of the cell with the guest at a site, less that with it at the reference, 10.6 Å from the fault's middle. A negative one means that the fault binds the guest. The crystal has slipped by 0.50 of the vector, where its energy is highest, so a negative one lowers the barrier to slip.", "method": "r²SCAN, with plane waves and PAW, in a fixed periodic cell of 108 sites, in which the faults lie 21 Å apart and the guest 9.3 Å from its images. The learned potential PET-MAD, which knows no charge, relaxed 15 starts, with the guest or its neighbours pushed off each site. r²SCAN relaxed every atom, from each ideal site, keeping each start's symmetry, with each atomic plane's centre held sideways. The plane waves faded out smoothly about a cutoff of 420 eV, with Gaussian smearing of 0.2 eV, and energies are taken to zero width. It was relaxed on 4×3×1 k-points, and its energy is on 7×6×2 (generalised). The DFT code's search for lower electronic states ran on each final structure, on the coarser mesh, and included magnetic ones. PBEsol and RPBE repeated the main sites as single points on r²SCAN's structures, at 330 and 330 eV. The structures were scaled by 0.991 for PBEsol and 1.008 for RPBE, which brings the pure host to that functional's own volume. There is no spin–orbit coupling, and no vibration or temperature. Neighbours are listed out to 3.49 Å, or to 1.22 times the nearest one's distance if that is more.", "known_errors": "These segregation energies haven't been checked against measurements. Wider or longer cells, or denser k-meshes, moved the energies of ten substitutional solutes in nonmagnetic elemental metals by 0.005 eV (5%) on average, and at most by 0.02. Larger cells weren't tried in compounds. A search with three times the starts and no symmetry changed one of 13 cases drawn at random, none of them an interstitial, by over 0.01 eV. That was Ni in TiN, by 0.06, which can leave its site in several directions. A metal's expansion is an estimate, corrected by the finer mesh's stress and a guessed stiffness, and can differ by 0.05 Å from its relaxed structure's.", "segregation_energy_on_the_site_nearest_the_fault's_middle_eV": {"r2SCAN": 0.349, "PBEsol": 0.352, "RPBE": 0.316}, "agreement": "The methods agree on the sign. They span 0.036, or 11% of their mean size.", "lowest_site_near_the_fault": {"height_ang": -5.91, "segregation_energy_eV": {"r2SCAN": -0.005, "PBEsol": -0.004, "RPBE": -0.004}}, "sites": [{"height_ang": -1.25, "segregation_energy_eV": {"r2SCAN": 0.349, "PBEsol": 0.352, "RPBE": 0.316}, "r2SCAN": {"without_the_guest": {"neighbours_ang": "4 Nb at 2.861, 2 Nb at 2.868, 2 Nb at 2.882, 2 Nb at 3.304, 2 Nb at 3.310", "bader_charge_e": -0.02}, "neighbours_ang": "1 Nb at 2.694, 1 Nb at 2.699, 1 Nb at 2.754, 1 Nb at 2.762, 1 Nb at 2.830, 1 Nb at 2.838, 1 Nb at 2.858, 1 Nb at 2.867, 2 Nb at 3.255, 1 Nb at 3.320, 1 Nb at 3.334", "move_off_the_site_ang": 0.11, "bader_charge_e": -1.55, "segregation_on_the_coarser_mesh_eV": 0.347}}, {"height_ang": -3.6, "segregation_energy_eV": {"r2SCAN": 0.122, "PBEsol": 0.117, "RPBE": 0.108}, "r2SCAN": {"without_the_guest": {"neighbours_ang": "2 Nb at 2.846, 4 Nb at 2.861, 2 Nb at 2.868, 2 Nb at 3.291, 2 Nb at 3.304, 2 Nb at 3.310", "bader_charge_e": 0.02}, "neighbours_ang": "2 Nb at 2.782, 2 Nb at 2.798, 2 Nb at 2.804, 2 Nb at 2.816, 2 Nb at 3.292, 2 Nb at 3.308, 2 Nb at 3.313", "move_off_the_site_ang": 0.0, "bader_charge_e": -1.55, "segregation_on_the_coarser_mesh_eV": 0.124}}, {"height_ang": -5.91, "segregation_energy_eV": {"r2SCAN": -0.005, "PBEsol": -0.004, "RPBE": -0.004}, "r2SCAN": {"without_the_guest": {"neighbours_ang": "2 Nb at 2.846, 6 Nb at 2.862, 2 Nb at 3.291, 4 Nb at 3.305", "bader_charge_e": 0.01}, "neighbours_ang": "2 Nb at 2.787, 4 Nb at 2.797, 2 Nb at 2.806, 2 Nb at 3.295, 3 Nb at 3.309, 1 Nb at 3.312", "move_off_the_site_ang": 0.0, "bader_charge_e": -1.58, "segregation_on_the_coarser_mesh_eV": 0.001}}, {"height_ang": -8.25, "segregation_energy_eV": {"r2SCAN": 0.001}, "r2SCAN": {"without_the_guest": {"neighbours_ang": "8 Nb at 2.862, 6 Nb at 3.305", "bader_charge_e": 0.0}, "neighbours_ang": "2 Nb at 2.793, 6 Nb at 2.799, 4 Nb at 3.308, 2 Nb at 3.313", "move_off_the_site_ang": 0.0, "bader_charge_e": -1.58, "segregation_on_the_coarser_mesh_eV": 0.007}}, {"height_ang": -10.59, "role": "the reference", "stands_at_eV": 0.0, "r2SCAN": {"without_the_guest": {"neighbours_ang": "8 Nb at 2.861, 6 Nb at 3.304", "bader_charge_e": 0.0}, "neighbours_ang": "4 Nb at 2.794, 4 Nb at 2.799, 4 Nb at 3.307, 2 Nb at 3.313", "move_off_the_site_ang": 0.0, "bader_charge_e": -1.58}}], "change_in_the_fault's_energy_for_each_percent_of_those_sites_mJ_per_m2": {"about": "It's an estimate for dilute guests spread at random, with no segregation. One part sums the energies on the 6 atomic planes of Nb nearest the fault, and is uncertain by about 0.6, from the reference alone. The other is from the fault's own stress, as each per cent changes the lattice by −0.079%, taken as alike along all axes.", "r2SCAN": 17.8, "its_parts": {"from_the_sites": 19.3, "from_the_lattice": -1.5}}, "relaxation_volume_at_the_reference_from_the_cell's_pressure_r2SCAN_ang3": -4.3, "clean_fault_r2SCAN": {"energy_mJ_per_m2": 670, "expansion_along_the_normal_ang": 0.15, "volume_for_each_site_ang3": 18.16}, "perfect_crystal_r2SCAN": {"space_group": "Im-3m (229)", "unstrained_cell_to_which_the_indices_refer": {"a_ang": 3.304, "b_ang": 3.304, "c_ang": 3.304, "alpha": 90.0, "beta": 90.0, "gamma": 90.0}, "bulk_modulus_at_fixed_shape_and_sites_GPa": 174}, "structures_r2SCAN": {"about": "The atoms are those nearest the guest, in Å from it, with z along the fault's normal.", "cell_ang": [[7.629, -5.395, 0.0], [1.907, 10.79, 0.0], [-1.431, 0.0, 21.181]], "at_a_height_of_-1.25_ang": ["Re 0.000 0.000 0.000", "Nb -0.915 2.531 0.105", "Nb 0.902 -2.541 0.111", "Nb 0.948 1.322 -2.222", "Nb -0.957 -1.337 -2.220", "Nb 2.829 0.015 0.072", "Nb -2.837 -0.038 0.071", "Nb -1.365 -0.017 2.511", "Nb 1.368 -0.015 2.519", "Nb -1.920 1.340 -2.262", "Nb 1.915 -1.359 -2.256", "Nb 1.918 2.707 0.129", "Nb -1.928 -2.717 0.131", "Nb 0.452 2.738 2.614", "Nb -0.466 -2.778 2.619", "Nb 2.380 -2.739 2.577", "Nb -2.389 2.733 2.575", "Nb -0.002 -0.009 -4.576", "Nb 0.005 4.030 -2.226", "Nb -0.020 -4.040 -2.219", "Nb 3.824 1.342 -2.214", "Nb -3.837 -1.357 -2.212", "Nb -3.820 2.682 0.098", "Nb -4.251 -0.005 2.590", "Nb 3.322 2.677 2.629", "Nb -3.340 -2.676 2.628", "Nb -0.487 1.344 4.919", "Nb 0.477 -1.364 4.921"], "at_the_reference": ["Re 0.000 0.000 0.000", "Nb 0.935 1.320 2.279", "Nb 0.933 1.321 -2.278", "Nb -0.933 -1.321 2.278", "Nb -0.935 -1.320 -2.279", "Nb -0.934 2.639 0.001", "Nb 2.799 -0.001 0.000", "Nb 0.934 -2.639 -0.001", "Nb -2.799 0.001 0.000", "Nb -1.913 1.352 2.333", "Nb 1.913 -1.352 -2.333", "Nb -1.914 1.352 -2.334", "Nb 1.914 -1.352 2.334", "Nb 1.913 2.704 0.001", "Nb -1.913 -2.704 -0.001", "Nb 0.000 0.001 -4.667", "Nb 0.000 -0.001 4.667", "Nb -0.002 4.046 2.325", "Nb -0.002 4.046 -2.325", "Nb 0.002 -4.046 2.325", "Nb 0.002 -4.046 -2.325", "Nb 3.817 1.348 2.325", "Nb 3.817 1.348 -2.324", "Nb -3.817 -1.348 2.324", "Nb -3.817 -1.348 -2.325", "Nb 3.815 -2.697 0.000"]}, "run_times": ["r²SCAN relaxation of the perfect crystal, in the DFT code (1 atoms): 10 s on 8 vCPUs (AMD EPYC).", "r²SCAN single points of the perfect crystal, in the DFT code (9 atoms): 92 s on 8 vCPUs (AMD EPYC).", "r²SCAN relaxations and single points along a slip, in the DFT code (9 atoms): 544 s on 16 vCPUs (AMD EPYC).", "a search of a guest's sites and forms on the learned potential PET-MAD (108 atoms): 38 s on 16 vCPUs (AMD EPYC).", "r²SCAN runs of the wide cell without a guest, in the DFT code, 2 runs (108 atoms): 255 to 439 s each on 16 vCPUs (AMD EPYC).", "r²SCAN relaxation and single point of a guest at one site, in the DFT code, 5 runs (108 atoms): 1,564 to 2,540 s each on 16 vCPUs (AMD EPYC, AMD EPYC 9755, Intel Xeon).", "PBEsol search for the perfect crystal's volume, in the DFT code (1 atoms): 4 s on 8 vCPUs (AMD EPYC).", "PBEsol single points on r²SCAN's structures, in the DFT code, 4 runs (108 atoms): 435 to 1,243 s each on 16 vCPUs (AMD EPYC, AMD EPYC 9755, Intel Xeon).", "RPBE search for the perfect crystal's volume, in the DFT code (1 atoms): 4 s on 8 vCPUs (AMD EPYC).", "RPBE single points on r²SCAN's structures, in the DFT code, 4 runs (108 atoms): 480 to 1,870 s each on 16 vCPUs (AMD EPYC, Intel Xeon, Intel Xeon 6975P-C)."]}